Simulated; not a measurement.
{"step": "SiHCl2* → SiCl2* + H*", "face": "ZrSi₂(021)", "method": "r²SCAN+rVV10 single points in two plane-wave PAW programs, our DFT code and VASP 6.6.1 (at 600 eV, mostly on its GW or hard potentials, with real-space projectors and from a rough start in RPBE), on a saddle and the minima on its two sides, as rev-vdW-DF2 made them from a learned potential's path. They share the slab of 54 atoms, the k-mesh and the smearing. Both values are without spin, so that they can be compared. rev-vdW-DF2 found no moment at the saddle, though r²SCAN may have a lower, magnetic state. The minima needn't be the lowest states of the reactants and products, and a star marks what is adsorbed. This tests the programs, and says nothing of the functional's own error.", "bonded": {"before": "Cl to 1 Zr; Si to 2 Si and 2 Zr; H to 1 Zr", "top": "Cl to 1 Zr; Si to 2 Si and 2 Zr; H to 1 Zr", "after": "Cl to 1 Zr; Si to 2 Si and 2 Zr; H to 1 Si and 1 Zr"}, "top_above_the_minimum_before_it_eV": {"our DFT code": 0.142, "VASP": 0.141, "difference": "0.001 eV, 0.7% of their mean size"}, "top_above_the_minimum_after_it_eV": {"our DFT code": 0.123, "VASP": 0.126, "difference": "0.003 eV, 2.4% of their mean size"}, "run_times": ["r²SCAN+rVV10 single point on a slab in our DFT code, with a search for lower electronic states, 3 runs (58 atoms): 62 to 87 s each on 16 vCPUs (AMD EPYC, Intel Xeon)."]}